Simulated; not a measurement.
{"formula": "Ba2InAsS5", "space_group": "Cmc2_1", "property": "dielectric response", "method": {"name": "r²SCAN perturbation theory for the field, and r²SCAN+rVV10 finite displacements for the vibrations, at 0 K", "program": "dft", "known_error": "In our tests against measurements, in r²SCAN, electronic permittivities of main-group and closed-shell compounds were typically 4% too high (65 crystals)."}, "notes": ["The indices and the reflectance, at normal incidence, hold well below the gap and above the vibrations, and the polarisability is by Clausius and Mossotti's relation. A single permittivity is a mean over directions, and the single index and the reflectance follow from the mean electronic permittivity. The principal indices are listed lowest first, and the birefringence is their spread.", "Tensors have x along a and y in the plane of a and b, and a Born tensor is that of the atom at its site's listed position, with a row for each direction of the field. An element's sites are numbered in the structure's order.", "The listed frequencies are harmonic, at Γ and transverse, with each degenerate set given once, and a negative one is imaginary. Stability away from Γ wasn't calculated.", "The remaining notes are on the crystal's structure and ground state.", "The gap in r²SCAN+rVV10 is typically 20 to 30% too narrow, by our tests."], "values": {"static_permittivity": null, "electronic_permittivity": 6.6, "ionic_permittivity": null, "refractive_index": 2.57, "principal_refractive_indices": [2.402, 2.447, 2.833], "birefringence": 0.431, "reflectance_below_the_gap": 0.193, "electronic_polarisability_Å3_per_formula_unit": 36.0, "static_permittivity_tensor": null, "electronic_permittivity_tensor": [[8.03, 0, 0], [0, 5.77, 0], [0, 0, 5.99]], "born_charges_e": [{"site": "Ba1", "mean": 2.78, "tensor": [[2.34, 0, 0], [0, 3.02, 0.45], [0, 0.29, 2.98]]}, {"site": "Ba2", "mean": 2.85, "tensor": [[2.54, 0, 0], [0, 2.98, -0.48], [0, 0.03, 3.03]]}, {"site": "As", "mean": 4.08, "tensor": [[7.35, 0, 0], [0, 2.74, -0.22], [0, -0.03, 2.14]]}, {"site": "In", "mean": 2.77, "tensor": [[3.02, 0, 0], [0, 2.92, 0.2], [0, 0.58, 2.36]]}, {"site": "S1", "mean": -2.15, "tensor": [[-2.61, 0, 0], [0, -2.11, -0.16], [0, -0.17, -1.74]]}, {"site": "S2", "mean": -2.99, "tensor": [[-5.18, 0, 0], [0, -1.47, 0.12], [0, 0.13, -2.32]]}, {"site": "S3", "mean": -2.97, "tensor": [[-3.86, 0, 0], [0, -2.45, -0.23], [0, -0.34, -2.59]]}, {"site": "S4", "mean": -1.98, "tensor": [[-1.52, 0, 0], [0, -2.68, -0.08], [0, -0.09, -1.73]]}, {"site": "S5", "mean": -2.38, "tensor": [[-2.07, 0, 0], [0, -2.93, 0.13], [0, 0.43, -2.14]]}], "infrared_active_frequencies_cm-1": [-151, 49, 52, 60, 67, 69, 73, 81, 87, 88, 94, 95, 98, 98, 110, 118, 121, 130, 148, 149, 166, 171, 181, 185, 187, 192, 200, 219, 220, 237, 237, 242, 256, 279, 284, 287, 289, 306, 323, 340, 363, 366], "permittivity_that_each_adds": null, "other_optical_frequencies_cm-1": [-140, 59, 61, 76, 99, 182, 183, 197, 307], "highest_polar_longitudinal_frequency_cm-1": 381}, "structure": {"cell": {"a": 4.073, "b": 18.028, "c": 12.615}, "sites": [["Ba", "4a", 0, 0.114, 0], ["Ba", "4a", 0, 0.1327, 0.3904], ["As", "4a", 0, 0.2243, 0.6716], ["In", "4a", 0, 0.4357, 0.2366], ["S", "4a", 0, 0.0431, 0.6294], ["S", "4a", 0, 0.2836, 0.0458], ["S", "4a", 0, 0.3082, 0.3194], ["S", "4a", 0, 0.3475, 0.6921], ["S", "4a", 0, 0.4974, 0.905]], "relaxed_in": "r²SCAN+rVV10", "starting_structure": "a guess, made by putting other elements into a known structure and scaling its cell"}, "ground_state": {"method": "r²SCAN+rVV10", "program": "dft", "energy_above_hull_meV_per_atom": 50, "magnetic_order": "none"}, "notes_on_the_results": {"notes": ["The static permittivity is too unsure to count as a result. A vibration at Γ is imaginary, at 151i cm⁻¹, so in r²SCAN+rVV10 the crystal would distort, unless zero-point motion or heat holds it. The ions' response holds only at a minimum. Moving the atoms along the vibration at 151i cm⁻¹ would lower the space group to Cc. From the electrons and the real vibrations alone, the static permittivity would be 14.5 along a, 12.5 along b and 15.0 along c, with a mean of 14.0. That leaves out a polar vibration that came out imaginary or at zero, so a real crystal's value may be far higher for a field along that vibration's dipole.", "The lowest optical vibration's kinetic energy is 56% As and 44% S, and the highest one's 73% S and 26% As.", "By site, the lowest vibration's kinetic energy is 56% As, 24% S3 and 20% S2."]}, "run_times": {"this_property": ["r²SCAN+rVV10 finite-difference Γ-point phonons with their ground state (18 atoms, 40 k-points): 6.2 min on 16 vCPUs (Intel Xeon).", "r²SCAN DFPT permittivity and Born charges with their ground state (18 atoms, 40 k-points, further k-points of its own for the field's response): 66 s on 16 vCPUs (Intel Xeon).", "Together these used 1.9 vCPU-hours."]}}